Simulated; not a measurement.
{"film": "amorphous In–Zn oxide (In:Zn = 1:3)", "defect": "one added Cl", "series": "Added Cl atoms in amorphous In–Zn oxide (In:Zn = 1:3), from site to site", "method": "Plane-wave PAW DFT in our DFT code, at the one k-point (¼, ¼, ¼) and at the film's own fixed lattice. r²SCAN found the structures, with the middle of a smooth cutoff at 330 eV in the searches and then at 540 eV. HSE06, DD-PBE0 and HISS are single points at those structures, at 510 eV. DD-PBE0 has 1/ε∞ = 0.252 of exact exchange, by the film's calculated ε∞, and HISS is a double range-separated hybrid. An even number of electrons was relaxed without spin, and then tested for a lower magnetic state in r²SCAN, but not in the hybrids. \"HSE06, relaxed\" is no single point, but has each structure converged again in HSE06. At each charge DFT relaxed starting structures about the site. Where a first round of those gave a form of the wanted sort, with an even number of electrons, a learned potential proposed more. The lowest form of that sort was taken, which needn't be the lowest in the cell. Where hops were searched, it then settled, step by step, into any lower minimum that it reaches with its charge kept, either over less than 0.2 eV or, if that minimum is no hop away, by a way no higher than its lowest hop. The film wasn't annealed about it. Only the ion Cl⁻ was searched, between the film's atoms or in the place of an O that it pushes out. The first starts lay within about 3.5 Å of the chosen O, and were followed wherever they relaxed to. A hop moves the defect by over 1.5 Å, or changes which anions are bonded to each other. It keeps its charge all the way, and in r²SCAN has a barrier back of at least 0.15 eV. Ways on which the charge leaves for a band weren't aimed at, and don't count. A move of under 2.5 Å counts only if the ion both loses a metal and gains one. Changing places with an O was hardly searched. A hop may only cross the void that it's in, and leaving that can take several times as much, so the lowest doesn't show how mobile it is. A hop's barrier is r²SCAN's highest saddle over the start, with no zero-point energy or correction for images. Where it has several, those within 0.1 eV of that one were tested too, and some lower ones, as where its prefactor is large. Its rate adds the waiting time over any of them that lengthens the wait by a quarter or more in some method. An untested one may still be the slowest. A rate is along that one way, and counts no time in any minimum but the start. A hop's end may fall further. A single hop may be undone, so these aren't the activation energies of diffusion. Climbing-image nudged elastic bands (NEBs) ran towards the likeliest neighbouring minima. A saddle was sought at each hump, and any that converged was relaxed down both sides, until saddles, or NEBs with no hump, joined the two ends, or a few rounds had run. The lowest hops found are given, with each sort of end in turn. Rates are from harmonic transition-state theory with quantum modes and no thermal expansion, times Skodje and Truhlar's tunnelling factor for a parabolic barrier. A prefactor is one saddle's rate divided by exp(−barrier/kT), so it includes the zero-point energy, which the barrier leaves out. Every method's rate has r²SCAN's prefactor, in which any other mode within 15 cm⁻¹ of zero counts as 15. The modes are the whole cell's, at the lower cutoff. Structures and charges are r²SCAN's. A way that was still unjoined after a few rounds of NEBs was dropped, unless those put it under every joined hop, in which case more were run. In, Ga and Zn count as bonded to O, F or N within 2.65, 2.35 and 2.5 Å, and to Cl within 0.35 more. Two anions are bonded within 2.1 Å, or 2.3 with Cl. A metal's count of O leaves out an added O₂. Its bond to O is broken or made if it passes that length by 0.15 Å on both sides.", "film's_making": "The film is modelled by 7 cubic, periodic and stoichiometric cells of 153 atoms, with no surface and no hydrogen of their own. A learned potential cooled each from a melt, at 30 K/ps from 1,900 to 700 K, at no pressure. Most compositions were cooled more slowly, but those like this one then tend to crystallise. 3 more of this film's cells were dropped for beginning to crystallise. r²SCAN relaxed the cells to zero pressure, though a cube keeps a shear stress of about 1 GPa, and aged them: it put a vacancy (neutral, and +2) or a proton at each O, or a hydride beside each metal atom, relaxed, undid that and relaxed again, and kept any form that was over 0.04 eV lower with no O–O or metal–metal bond. A wider search can still find lower ones. A sputtered or ALD film isn't made so, and its structure may differ.", "known_errors": "At 14 sites of seven such defects in two compositions, r²SCAN's search was repeated with about twice the starts and paths. Two, of F and Cl in an O's place, found lower starts and hadn't ended. Of the others' 14 lowest barriers, eight stayed within 0.05 eV, and six fell, by 3 to 23%, so a lower hop is often missed. Converged again in cells four times as large, in r²SCAN at the lower cutoff, 13 barriers moved by 0.06 eV (root mean square; 4% of their mean), and one of them by about 20%. Another, which moves 26 atoms, didn't converge there. At the same structures, 94 r²SCAN barriers, none of them O₂'s, differed in VASP by 0.05 eV (root mean square; 4% of their mean), and the oxide ion's by 9%. Against the RPA at the same structures, 131 barriers of F, Cl, N₂ and the oxide ion differed by 8% in r²SCAN, 4% in HSE06, 5% in DD-PBE0 and 14% in HISS (root mean squares, over their mean of 1.3 eV). These defects' prefactors weren't tested, and nor was the harmonic approximation.", "lab_check": "We know of no measured barrier or rate that is surely this defect's, so these values are unchecked.", "cell": {"atoms": "In18 Zn54 O81", "side_Å": 12.36, "film's_density_g/cm³": 6.03}, "site": "cell 4, site 100, an O that was chosen at random, apart from its cell's others", "charges": [{"charge": "−1", "start": {"it_is": "a chloride ion", "its_anions": [{"atom": "Cl", "its_metals_(and_how_many_O_each_has)": "Zn at 2.32 Å (4 O), Zn at 2.64 Å (4 O), In at 2.79 Å (4 O)", "Bader_charge_e": -0.67}]}, "search": "67 relaxations at neighbouring places, 96 NEBs and 72 saddles, some of which may be the same", "hops": [{"hop": "Cl moves to another place", "its_move_Å": 4.23, "its_metals": {"kept": "none", "lost": "InZn2", "gained": "Zn4"}, "saddles_on_the_way": 1, "at_the_highest": "a rearrangement on the way", "film's_change": {"furthest_move": "Cl by 4.23 Å", "move_over_0.5_Å": "1 Cl, 3 O, 1 In and 1 Zn", "bonds_broken": "1 In–O and 2 Zn–O", "bonds_made": "2 Zn–O"}, "saddle": {"its_unstable_mode_moves_most": "Zn", "its_anions": [{"atom": "Cl", "its_metals_(and_how_many_O_each_has)": "Zn at 2.34 Å (3 O), Zn at 2.34 Å (4 O), Zn at 2.63 Å (4 O), Zn at 2.77 Å (4 O), In at 2.98 Å (6 O)", "Bader_charge_e": -0.66}], "moving_O's_metals": "Zn at 1.92 Å (4 O), Zn at 1.92 Å (4 O), In at 2.14 Å (6 O)", "atoms_within_3.5_Å_of_the_moving_O_xyz": "O 0.00 0.00 0.00; Zn -0.54 -0.92 -1.59; Zn -1.42 0.63 1.13; In 1.89 -0.92 0.38; Zn 1.30 2.21 -0.49; O 1.61 -1.39 -1.76; O -0.23 1.59 2.31; O 2.69 0.99 0.12; O -0.52 0.71 -2.79; Zn -1.36 2.14 -1.71; O -2.58 1.61 -0.29; Zn 1.52 0.31 -2.69; Cl -2.49 -1.90 -0.11; O -0.28 3.29 -0.52; O 1.54 -2.86 1.03", "imaginary_wavenumber_cm⁻¹": 57}, "end": {"it_is": "a chloride ion", "its_anions": [{"atom": "Cl", "its_metals_(and_how_many_O_each_has)": "Zn at 2.30 Å (3 O), Zn at 2.43 Å (4 O), Zn at 2.47 Å (3 O), Zn at 2.68 Å (4 O)", "Bader_charge_e": -0.66}]}, "end_over_the_start_eV": {"r²SCAN": 2.03, "HSE06": 1.96, "DD-PBE0": 1.96, "HISS": 1.85, "HSE06, relaxed": 1.95}, "barrier_eV": {"r²SCAN": 2.22, "HSE06": 2.16, "DD-PBE0": 2.16, "HISS": 2.01, "HSE06, relaxed": 2.16}, "barrier's_range_across_methods": {"eV": 0.22, "percent_of_their_mean": 10}, "zero-point_change_eV": 0.08, "rates": {"100 °C": {"prefactor_THz": 0.24, "log10_of_the_rate_per_second": {"r²SCAN": -18.6, "HSE06": -17.8, "DD-PBE0": -17.8, "HISS": -15.7, "HSE06, relaxed": -17.8}, "range_in_decades": 2.9}, "250 °C": {"prefactor_THz": 0.36, "log10_of_the_rate_per_second": {"r²SCAN": -9.8, "HSE06": -9.3, "DD-PBE0": -9.2, "HISS": -7.8, "HSE06, relaxed": -9.2}, "range_in_decades": 2.1}, "400 °C": {"prefactor_THz": 0.44, "log10_of_the_rate_per_second": {"r²SCAN": -5.0, "HSE06": -4.6, "DD-PBE0": -4.5, "HISS": -3.4, "HSE06, relaxed": -4.5}, "range_in_decades": 1.6}}}, {"hop": "Cl moves to another place", "its_move_Å": 1.89, "its_metals": {"kept": "InZn", "lost": "Zn", "gained": "InZn3"}, "saddles_on_the_way": 3, "film's_change": {"furthest_move": "Zn by 2.56 Å", "move_over_0.5_Å": "18 Zn, 6 In, 1 Cl and 23 O", "bonds_broken": "9 In–O and 21 Zn–O", "bonds_made": "7 In–O and 20 Zn–O"}, "saddle": {"its_unstable_mode_moves_most": "O", "its_anions": [{"atom": "Cl", "its_metals_(and_how_many_O_each_has)": "Zn at 2.49 Å (3 O), In at 2.63 Å (5 O), Zn at 2.79 Å (4 O), In at 2.81 Å (4 O), In at 2.98 Å (5 O)", "Bader_charge_e": -0.67}], "moving_O's_metals": "Zn at 1.88 Å (4 O), Zn at 1.88 Å (3 O), Zn at 1.90 Å (4 O)", "atoms_within_3.5_Å_of_the_moving_O_xyz": "O 0.00 0.00 0.00; Zn 0.60 -1.73 -0.43; Zn 1.36 1.20 0.51; Zn -1.86 0.36 0.12; Cl 0.01 2.54 -1.10; O 1.82 -1.04 -1.97; In 1.01 0.73 -2.71; O -0.06 -1.30 2.77; O 0.72 1.97 2.26; O -0.77 -2.77 -1.22; O -2.73 -1.33 0.98; O -2.87 -0.05 -1.56; Zn -1.20 2.50 1.84; O 2.04 -2.59 0.56; O -2.54 2.23 0.33; Zn 0.48 0.39 3.35", "imaginary_wavenumber_cm⁻¹": 78}, "end": {"it_is": "a chloride ion", "its_anions": [{"atom": "Cl", "its_metals_(and_how_many_O_each_has)": "Zn at 2.42 Å (4 O), In at 2.62 Å (4 O), Zn at 2.70 Å (4 O), Zn at 2.82 Å (4 O), Zn at 2.84 Å (4 O), In at 2.92 Å (5 O)", "Bader_charge_e": -0.68}]}, "end_over_the_start_eV": {"r²SCAN": 2.14, "HSE06": 2.25, "DD-PBE0": 2.25, "HISS": 2.39, "HSE06, relaxed": 2.23}, "barrier_eV": {"r²SCAN": 2.35, "HSE06": 2.47, "DD-PBE0": 2.47, "HISS": 2.49, "HSE06, relaxed": 2.46}, "barrier's_range_across_methods": {"eV": 0.13, "percent_of_their_mean": 5}, "zero-point_change_eV": 0.06, "rates": {"100 °C": {"prefactor_THz": 0.85, "log10_of_the_rate_per_second": {"r²SCAN": -19.8, "HSE06": -21.4, "DD-PBE0": -21.4, "HISS": -21.7, "HSE06, relaxed": -21.3}, "range_in_decades": 1.8}, "250 °C": {"prefactor_THz": 1.2, "log10_of_the_rate_per_second": {"r²SCAN": -10.6, "HSE06": -11.7, "DD-PBE0": -11.7, "HISS": -11.9, "HSE06, relaxed": -11.6}, "range_in_decades": 1.3}, "400 °C": {"prefactor_THz": 1.4, "log10_of_the_rate_per_second": {"r²SCAN": -5.5, "HSE06": -6.4, "DD-PBE0": -6.3, "HISS": -6.5, "HSE06, relaxed": -6.3}, "range_in_decades": 1.0}}, "notes": ["Much of the cell rearranges on the way, so its barrier and prefactor may depend strongly on the cell's size."]}], "barriers_of_the_other_hops_that_were_found,_in_r²SCAN_at_the_lower_cutoff_eV": [2.37, 2.58, 2.83, 2.92, 3.0, 3.09, 3.19, 3.49], "notes": ["While its hops were searched, it settled 0.87 eV under the first search's lowest form, in r²SCAN, and they start from there."]}], "note_on_the_runs": "A run of rough relaxations has up to four, with the time of all and the steps of the longest.", "run_times": ["rough r²SCAN relaxations of a search, in our DFT code, 19 runs (154 atoms): 85 to 981 s each on 4 vCPUs (AMD EPYC, AMD EPYC 9755, Intel Xeon).", "rough r²SCAN bands, with their saddles and descents, in our DFT code, 96 runs (154 atoms): 182 to 6,957 s each on 4 vCPUs (AMD EPYC, AMD EPYC 9755, Intel Xeon).", "r²SCAN saddle search and single point, in our DFT code, 2 runs (154 atoms): 362 to 365 s each on 8 vCPUs (Intel Xeon).", "single points in HSE06, DD-PBE0, HISS, with the search for lower states, in our DFT code, 4 runs (154 atoms): 36 to 39 s each on one H100.", "HSE06 saddle search and single point, in our DFT code, 2 runs (154 atoms): 23 to 25 s each on one H100.", "r²SCAN relaxation and single point, in our DFT code, 2 runs (154 atoms): 223 to 236 s each on 8 vCPUs (AMD EPYC 9755, Intel Xeon).", "HSE06 relaxation and single point, in our DFT code, 2 runs (154 atoms): 21 to 23 s each on one H100.", "the whole cell's rough r²SCAN force constants, by finite differences, in our DFT code, 4 runs (154 atoms): 143 to 198 s each on one H100.", "single points in r²SCAN, HSE06, DD-PBE0, HISS, with the search for lower states, in our DFT code, 2 runs (154 atoms): 44 to 45 s each on one H100."]}